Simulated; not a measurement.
{"formula": "Pr3Cu2CmO8", "space_group": "P4mm", "property": "magnetic ground state among collinear orders", "method": {"name": "r²SCAN", "program": "our DFT code", "known_error": "On compounds of Ce, Yb and the actinides in our tests, it told rightly whether a magnet has a net moment or is an antiferromagnet in 29 of 41, and gave moments to 30 of 43 that have no magnetic order."}, "notes": ["The moments are spins alone, and a site's is that within a sphere whose radius is about 0.4 of its atom's shortest bond.", "A label such as Cu1 counts that element's sites, in the structure's order.", "Nearly all the compounds of Cm from which the hull is built are copies of like elements' compounds, so a missing competing phase is likelier than usual.", "Pr is calculated as trivalent, with its 4f electrons held in the core, so their moment and levels are left out. Its PAW file is pslibrary's, regenerated with an added f projector that was set by agreement with VASP.", "The fillings of the 5f orbitals in these states weren't compared, so some of the difference between them may not be a coupling of the spins.", "Without a U, r²SCAN can turn an insulating oxide or halide with moments into a metal.", "r²SCAN can give a metal moments that are too large, or that the real one lacks, and can choose the wrong order."], "caution": "Some of these results are doubtful; see the notes after them.", "values": {"magnetic_order_without_4f_moments": "antiferromagnetic", "kind_of_order_is_decided_in_this_method": true, "net_moment_without_4f_moments_μB_per_formula_unit": 0.0, "site_moments_without_4f_moments_μB": {"Cu1": [0.46, -0.46], "Cu2": [0.43, -0.43], "Cm": [6.29, -6.29]}, "list_of_orders": [{"order": "the ground state's order (spins opposed in half of the Cm–Cu1 pairs at 3.31 Å, all of the Cu1–Cu1 pairs at 3.96 Å, all of the Cu2–Cu2 pairs at 3.96 Å, all of the Cm–Cm pairs at 3.96 Å and all of the Cm–Cu2 pairs at 4.31 Å)", "energy_meV_per_magnetic_atom": -35}, {"order": "spins opposed in half of the Cm–Cu1 pairs at 3.31 Å, all of the Cu1–Cu1 pairs at 3.96 Å, all of the Cu2–Cu2 pairs at 3.96 Å, all of the Cm–Cm pairs at 3.96 Å and none of the Cm–Cu2 pairs at 4.31 Å", "energy_meV_per_magnetic_atom": -33}, {"order": "another order (no moment on Cu)", "energy_meV_per_magnetic_atom": -0.1}, {"order": "parallel spins (0.1 μB on Cu)", "energy_meV_per_magnetic_atom": 0}]}, "structure": {"cell": {"a": 3.961, "c": 12.343}, "sites": [["Pr", "1a", 0, 0, 0], ["Pr", "1a", 0, 0, 0.2976], ["Pr", "1b", 0.5, 0.5, 0.5025], ["Cu", "1a", 0, 0, 0.6536], ["Cu", "1b", 0.5, 0.5, 0.1476], ["Cm", "1b", 0.5, 0.5, 0.7979], ["O", "2c", 0.5, 0, 0.1467], ["O", "2c", 0.5, 0, 0.3997], ["O", "2c", 0.5, 0, 0.6523], ["O", "2c", 0.5, 0, 0.8951]], "relaxed_in": "r²SCAN", "starting_structure": "a guess, made by putting other elements into another crystal's structure, with its cell estimated from like compounds, by learned potentials and a fit to DFT's volumes"}, "ground_state": {"method": "r²SCAN", "program": "our DFT code", "energy_above_hull_meV_per_atom": 0}, "notes_on_the_results": {"notes": ["By their coarse meshes of k-points, the list's energies can be several meV off.", "Spins are opposed in all of the Cm–Cm pairs at 3.96 Å and in none at 5.60 Å. The spins form alternating (110) layers, 2.8 Å apart. The pairs that O bridges at over 140° are Cu–O–Cu at 3.96 Å (179°), all opposed.", "This is the lowest state found from 16 collinear starts. The list's distances and energies, per Cm, are from rougher runs with fewer k-points, on the structure relaxed from parallel spins. With the two compared states relaxed and with the full k-points, this state lies 53 meV per Cm below parallel spins. The list leaves out further states, from +34 up.", "The ground state's Fermi level lies about 1.9 eV below a gap of about 0.4 eV, with 4 holes between them for every 28 atoms.", "Its bands and formation energy have no values with spin–orbit coupling, since VASP, which has to add it for this crystal, doesn't find our DFT code's moments in r²SCAN."]}}